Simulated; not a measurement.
{"series": "Single impacts of Ar at 50 eV on bare Ge(100), with buckled dimers (p(2×2)), along the normal", "what_changes": "the aim", "about": "These values are gathered from the members' own records, and the series may have further members that aren't given here. A pair of members is compared in the methods that have both. The methods disagree on it if two put it in opposite orders, each by more than any stated margin, and it's otherwise too close to tell if one is within that margin. Signs are counted likewise. A percentage is null where the mean size is within the margin. Agreement between methods doesn't show that they're right.", "quantities": [{"quantity": "the share of its energy that the projectile takes away, in %", "methods_and_checks": ["Each value is from one trajectory of a neutral atom into a slab at rest, by Born–Oppenheimer dynamics in VASP in the functional that is named. It hasn't been checked against measurements. The periodic cells are small, which can change what leaves and the damage. Such cells were tested against much larger ones with Ar, on a learned potential. Where either cell lost an atom off its top, both lost as many in about 70%. The counts of broken bonds differed by 28% of their mean. Bonds are judged by distance."], "members": [{"member": "a point 0.1 Å from the highest Ge atom", "note": "In r²SCAN: The Ar is reflected, and keeps 4.33 eV (8.7% of its energy). Knocked out through the back: Ge and Ge. The impact reaches the slab's back, so the slab wasn't relaxed. Its own record lists a doubt.", "r²SCAN": 8.7}, {"member": "a point 0.1 Å from the middle of the widest gap between the top atoms", "note": "In r²SCAN: The Ar is reflected, and keeps 5.42 eV (10.8% of its energy). Nothing else leaves within 657 fs. Its own record lists a doubt.", "r²SCAN": 10.8}, {"member": "point 1 of an evenly scattered sequence", "note": "In r²SCAN: The Ar is reflected, and keeps 0.94 eV (1.9% of its energy). Nothing else leaves within 562 fs. Once relaxed, atoms of the slab that have moved by over 1 Å: 19 Ge (the deepest began 4.4 Å beneath the host's top), of which 6 took a like atom's place. The furthest move is 4.69 Å. Bonds between its remaining atoms that are broken: 27 Ge–Ge. New ones: 36 Ge–Ge (2.45 to 2.99 Å). Its own record lists a doubt.", "r²SCAN": 1.9}, {"member": "point 2 of an evenly scattered sequence", "note": "In r²SCAN: The Ar is reflected, and keeps 0.85 eV (1.7% of its energy). Nothing else leaves within 692 fs. Once relaxed, atoms of the slab that have moved by over 1 Å: 17 Ge (the deepest began 4.4 Å beneath the host's top), of which 2 took a like atom's place. The furthest move is 4.93 Å. Bonds between its remaining atoms that are broken: 18 Ge–Ge. New ones: 24 Ge–Ge (2.48 to 2.80 Å). Its own record lists a doubt.", "r²SCAN": 1.7}]}, {"quantity": "the projectile's greatest depth beneath the host's highest atom, in Å", "methods_and_checks": ["Each value is from one trajectory of a neutral atom into a slab at rest, by Born–Oppenheimer dynamics in VASP in the functional that is named. It hasn't been checked against measurements."], "members": [{"member": "a point 0.1 Å from the highest Ge atom", "note": "Its own record lists a doubt.", "r²SCAN": -1.11}, {"member": "a point 0.1 Å from the middle of the widest gap between the top atoms", "note": "Its own record lists a doubt.", "r²SCAN": 1.83}, {"member": "point 1 of an evenly scattered sequence", "note": "Its own record lists a doubt.", "r²SCAN": 3.55}, {"member": "point 2 of an evenly scattered sequence", "note": "Its own record lists a doubt.", "r²SCAN": 4.37}]}, {"quantity": "the greatest kinetic energy of any of the slab's atoms, in eV", "methods_and_checks": ["Each value is from one trajectory of a neutral atom into a slab at rest, by Born–Oppenheimer dynamics in VASP in the functional that is named. It hasn't been checked against measurements."], "members": [{"member": "a point 0.1 Å from the highest Ge atom", "note": "Its own record lists a doubt.", "r²SCAN": 42.53}, {"member": "a point 0.1 Å from the middle of the widest gap between the top atoms", "note": "Its own record lists a doubt.", "r²SCAN": 34.71}, {"member": "point 1 of an evenly scattered sequence", "note": "Its own record lists a doubt.", "r²SCAN": 12.53}, {"member": "point 2 of an evenly scattered sequence", "note": "Its own record lists a doubt.", "r²SCAN": 16.2}]}, {"quantity": "the potential energy at the step with the greatest force on the projectile, in eV", "methods_and_checks": ["Single points in VASP on structures from one r²SCAN trajectory for each member, counted from the slab at rest and the projectile far away. All the methods share those structures, and what an impact leaves is partly chance, so their agreement doesn't make a jump between members a trend. No such energy has been checked against a measurement."], "members": [{"member": "a point 0.1 Å from the highest Ge atom", "note": "Its own record lists a doubt.", "r²SCAN": 31.29, "r²SCAN+rVV10": 31.13, "PBEsol": 30.34, "RPBE": 31.76}, {"member": "a point 0.1 Å from the middle of the widest gap between the top atoms", "note": "Its own record lists a doubt.", "r²SCAN": 33.23, "r²SCAN+rVV10": 33.01, "PBEsol": 31.71, "RPBE": 33.67}, {"member": "point 1 of an evenly scattered sequence", "note": "Its own record lists a doubt.", "r²SCAN": 18.8, "r²SCAN+rVV10": 18.59, "PBEsol": 17.77, "RPBE": 19.29}, {"member": "point 2 of an evenly scattered sequence", "note": "Its own record lists a doubt.", "r²SCAN": 24.03, "r²SCAN+rVV10": 23.8, "PBEsol": 22.77, "RPBE": 24.52}], "agreement": {"margin": 0.2, "all methods": {"on_each_member's_sign": {"agree": 4, "disagree": 0}, "on_each_pair's_order": {"agree": 6, "disagree": 0}}, "r²SCAN+rVV10 against r²SCAN": {"on_each_member's_sign": {"agree": 4, "disagree": 0}, "on_each_pair's_order": {"agree": 6, "disagree": 0}, "mean_difference": -0.205, "mean_absolute_difference_as_percent_of_the_mean_size": 0.8, "mean_absolute_difference_in_changes_between_members_as_percent_of_their_mean_size": 0.4}, "PBEsol against r²SCAN": {"on_each_member's_sign": {"agree": 4, "disagree": 0}, "on_each_pair's_order": {"agree": 6, "disagree": 0}, "mean_difference": -1.19, "mean_absolute_difference_as_percent_of_the_mean_size": 4.4, "mean_absolute_difference_in_changes_between_members_as_percent_of_their_mean_size": 3.8}, "RPBE against r²SCAN": {"on_each_member's_sign": {"agree": 4, "disagree": 0}, "on_each_pair's_order": {"agree": 6, "disagree": 0}, "mean_difference": 0.473, "mean_absolute_difference_as_percent_of_the_mean_size": 1.8, "mean_absolute_difference_in_changes_between_members_as_percent_of_their_mean_size": 0.3}}}, {"quantity": "the lasting energy of the relaxed slab and of all that left it, in eV", "methods_and_checks": ["Single points in VASP on structures from one r²SCAN trajectory for each member, counted from the slab at rest and the projectile far away. All the methods share those structures, and what an impact leaves is partly chance, so their agreement doesn't make a jump between members a trend. No such energy has been checked against a measurement. The periodic cells are small, which can change what leaves and the damage. Such cells were tested against much larger ones with Ar, on a learned potential. Where either cell lost an atom off its top, both lost as many in about 70%. The counts of broken bonds differed by 28% of their mean. Bonds are judged by distance."], "members": [{"member": "a point 0.1 Å from the highest Ge atom", "note": "The impact reaches the slab's back, so the slab wasn't relaxed. Its own record lists a doubt."}, {"member": "a point 0.1 Å from the middle of the widest gap between the top atoms", "note": "It's left out, since no bond has changed, and it would probably be near zero if the slab were relaxed with more k-points. Its own record lists a doubt."}, {"member": "point 1 of an evenly scattered sequence", "note": "One k-point couples the damage to its periodic images, so each method's value includes +2.31 eV, by which a shifted 2×2 mesh changes r²SCAN's on the same structures. Its own record lists a doubt.", "r²SCAN": 10.8, "r²SCAN+rVV10": 10.9, "PBEsol": 8.95, "RPBE": 8.12}, {"member": "point 2 of an evenly scattered sequence", "note": "One k-point couples the damage to its periodic images, so each method's value includes +2.07 eV, by which a shifted 2×2 mesh changes r²SCAN's on the same structures. Its own record lists a doubt.", "r²SCAN": 12.22, "r²SCAN+rVV10": 12.54, "PBEsol": 10.48, "RPBE": 8.89}], "agreement": {"margin": 0.3, "all methods": {"on_each_member's_sign": {"agree": 2, "disagree": 0}, "on_each_pair's_order": {"agree": 1, "disagree": 0}}, "r²SCAN+rVV10 against r²SCAN": {"on_each_member's_sign": {"agree": 2, "disagree": 0}, "on_each_pair's_order": {"agree": 1, "disagree": 0}, "mean_difference": 0.21, "mean_absolute_difference_as_percent_of_the_mean_size": 1.8, "mean_absolute_difference_in_changes_between_members_as_percent_of_their_mean_size": 15.5}, "PBEsol against r²SCAN": {"on_each_member's_sign": {"agree": 2, "disagree": 0}, "on_each_pair's_order": {"agree": 1, "disagree": 0}, "mean_difference": -1.8, "mean_absolute_difference_as_percent_of_the_mean_size": 15.6, "mean_absolute_difference_in_changes_between_members_as_percent_of_their_mean_size": 7.7}, "RPBE against r²SCAN": {"on_each_member's_sign": {"agree": 2, "disagree": 0}, "on_each_pair's_order": {"agree": 1, "disagree": 0}, "mean_difference": -3.01, "mean_absolute_difference_as_percent_of_the_mean_size": 26.1, "mean_absolute_difference_in_changes_between_members_as_percent_of_their_mean_size": 45.8}}}]}